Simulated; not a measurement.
{"reaction": "Zn(CH3)2 + CH3 → Zn(CH2)(CH3) + CH4", "what": "Abstraction in the gas: CH3 takes H from C.", "about": "One reaction of two uncharged molecules in the gas. The first is a precursor for atomic layer or chemical vapour deposition, a fragment of one or the product of its earlier exchanges, and the other a co-reactant, etchant, by-product or radical that it may meet. Such reactions run where doses overlap, and are only analogues of those on a surface. The reaction was listed by rule, so the same pair may react faster in another way, and its molecules may never have been made. Each is taken as a monomer, though some, such as BH3 and many of Al's, dimerise. Formulas show which atoms are joined, and no multiple bonds.", "method": {"program": "PySCF 2.15.1, in Gaussian basis sets with density fitting. Elements beyond Kr have scalar-relativistic core potentials, and lighter ones no relativity.", "search": "The learned potential OrbMol-v2 searched each molecule's shapes, conformers and spins. It sought the path from random guesses with the bonds half made, and by drawing the free molecules together, and followed each saddle down on both sides. Isomers of one complex are taken to interconvert freely.", "structures": "The lowest few forms of each molecule and the lowest path's saddles were relaxed in ωB97X-D3(BJ), in def2-TZVP with def2-SVP on C and H. So were that path's intermediates, and the reactants' complex and the deepest one where the potential binds them by over 34 kJ/mol, in one whole spin. That functional also gave the harmonic vibrations (by finite differences), the dipoles, the Mayer bond orders and the Hirshfeld charges, whose free atoms are spherical, spin-restricted Hartree–Fock ones.", "energies": "Single points on those structures in def2-TZVPD, with no counterpoise correction. ωB97M-V is the main method, and each molecule has the spin that is lowest in it. Open shells are unrestricted, and so is a singlet saddle, pair's complex or molecule with a partly filled d shell, where ωB97X-D3(BJ) finds that lower. Those states were tested for stability only in that functional, from which the others start. The d⁰ molecules of Cr, Ru and Os were tested too, unless a doubt says otherwise, but are taken as open shells only where all four functionals prefer that by 8 kJ/mol or more, since exact exchange favours it. Other singlet molecules are restricted and untested. r²SCAN has no exact exchange, and usually puts barriers too low. Spin–orbit coupling is left out, but for the levels of free O, OH and halogen atoms, which are from separate first-order PBE0 runs in our DFT code.", "CCSD(T)": "On restricted Hartree–Fock orbitals with a frozen core, in def2-TZVPP, plus MP2's change on going to def2-QZVPP. It isn't extrapolated to a complete basis. Transition metals' outer s and p shells, and the d shells of Ga to Br and In to I, are correlated in these valence bases with no counterpoise correction, which overbinds their saddles and complexes (by up to 26 kJ/mol, or 39%, in a few tests in MP2).", "thermal_terms": "Ideal gases at 1 bar, of rigid rotors with unscaled harmonic vibrations, each in one conformer. The entropy of modes under about 100 cm⁻¹ is damped by Grimme's formula. All the methods share these terms.", "rates": "Transition-state theory from the free reactants over each saddle, with Eckart's tunnelling. That is in series with their meeting, as hard spheres 5 Å across, and with the products' parting, by detailed balance with such a meeting (or for a single product, with its falling apart at kT/h). They're forward rates, in the limit of high pressure, with any complex in a steady state. An error of 10 kJ/mol changes one eightfold at 300 °C. The shared entropies' error can be tenfold too, and isn't in the spread."}, "known_errors": ["Against measurements on small molecules, ωB97M-V missed three of our five marks. Its reaction enthalpies are off by 7 kJ/mol on average (8%) in 27 cases with no transition metal, which passed, and by 20 (24%) in 14 with one, which missed. Its 16 rates of abstraction are off threefold on average, which passed. Its 12 other rates are off twentyfold, and their changes between like cases by 106%, which missed. The worst are its only two of transition metals: Ti(NMe2)4 with NH3 is ten million times too slow, for no known reason, and Fe(CO)4 with H2, which changes spin, 20,000 times too fast. Its 20 activation energies are off by 7 kJ/mol (42%), which missed. In that order CCSD(T), which lacks that Ti case, is off by 6%, 16%, elevenfold, eightfold and 21%. Four more cases have no calculated rate. Nearly all the rates are of silanes and germanes, and none is of Mo, W, Ru, Rh or Ir, nor of an exchange between centres, a silylation, an addition to an oxo or a transfer of O.", "In 47 random cases with a rate, most of them small, a separate search from other random starts gave one over ten times higher in 1 (2%), by 300,000 times, and over ten times lower in 2.", "DFT refines only the potential's lowest saddle for a stage, unless that fails. "], "molecules": {"Zn(CH3)2": {"spin": "singlet", "reacting_bonds": ["C–H 1.10 Å, order 0.96"], "charges_e": ["Zn +0.48", "C -0.32"], "dipole_D": 0.0, "symmetry_number": 6}, "CH3": {"spin": "doublet", "dipole_D": 0.0, "symmetry_number": 6}, "Zn(CH2)(CH3)": {"spin": "doublet", "charges_e": ["Zn +0.46"], "dipole_D": 0.07, "symmetry_number": 2}, "CH4": {"spin": "singlet", "reacting_bonds": ["C–H 1.10 Å, order 1.00"], "dipole_D": 0.0, "symmetry_number": 12}}, "reaction_enthalpy_at_298_K_kJ_mol": {"ωB97M-V": -19.5, "PW6B95-D3(BJ)": -20.5, "PBE0-D3(BJ)": -18.7, "r²SCAN-D4": -18.8, "CCSD(T)": -17.0, "range": "3.5 kJ/mol, 19% of their mean size", "signs": "agree"}, "of_which_zero_point_kJ_mol": 5.3, "reaction_entropy_at_298_K_J_mol_K": -1.5, "ωB97M-V_reaction_free_energy_at_1_bar_kJ_mol": {"100 °C": -18.9, "200 °C": -18.6, "300 °C": -18.2, "400 °C": -17.7}, "paths": [{"whole_spin": "doublet", "tries": 312, "path": "The lowest found. A lower one may exist.", "stages": [{"saddle_between": "the reactants' complex and the products' complex, by descents in DFT", "imaginary_mode_cm-1": "1744i", "enthalpy_over_the_free_reactants_at_298_K_kJ_mol": {"ωB97M-V": 52.2, "PW6B95-D3(BJ)": 41.5, "PBE0-D3(BJ)": 36.6, "r²SCAN-D4": 36.7, "CCSD(T)": 52.4, "range": "15.8 kJ/mol, 36% of their mean size", "signs": "agree"}, "of_which_zero_point_kJ_mol": -1.3, "entropy_at_298_K_J_mol_K": -115.6, "parting": ["C–H 1.31 Å, order 0.56"], "forming": ["C–H 1.39 Å, order 0.49"], "charge_on_the_first_reactants_atoms_e": 0.02, "spin_on_them": 0.49, "structure_Å": "Zn 0.00 0.00 0.00; C 1.69 -0.62 0.71; H 2.34 0.14 1.16; H 1.65 -1.50 1.37; H 2.41 -1.05 -0.29; C -1.68 0.61 -0.76; H -1.78 0.31 -1.82; H -1.76 1.71 -0.72; H -2.54 0.19 -0.22; C 3.26 -1.54 -1.28; H 4.10 -2.00 -0.74; H 2.65 -2.25 -1.85; H 3.55 -0.65 -1.85"}], "lowest_complexes_found": [{"what": "the reactants' complex", "enthalpy_over_the_free_reactants_at_298_K_kJ_mol": {"ωB97M-V": -7.3, "PW6B95-D3(BJ)": -8.9, "PBE0-D3(BJ)": -9.5, "r²SCAN-D4": -12.8, "range": "5.5 kJ/mol, 57% of their mean size", "signs": "agree"}, "entropy_at_298_K_J_mol_K": -98.1, "parting": ["C–H 1.10 Å, order 0.95"], "forming": ["C–H 3.36 Å, order 0.00"], "other_bonds_between_the_two": ["Zn–C 2.62 Å, order 0.22"], "charge_on_the_first_reactants_atoms_e": -0.07, "spin_on_them": 0.15}]}], "rates": {"°C": [100, 200, 300, 400], "log10_rate_constant_cm3_per_molecule_and_s": {"ωB97M-V": [-18.8, -17.6, -16.7, -16.0], "PW6B95-D3(BJ)": [-17.4, -16.4, -15.7, -15.1], "PBE0-D3(BJ)": [-16.7, -15.9, -15.3, -14.8], "r²SCAN-D4": [-16.7, -15.9, -15.3, -14.8], "CCSD(T)": [-18.8, -17.6, -16.7, -16.0], "range": [2.1, 1.7, 1.4, 1.2]}, "ωB97M-V_log10_chance_per_collision": [-9.6, -8.4, -7.5, -6.9], "ωB97M-V_limited_at_300_°C_by": "a saddle", "ωB97M-V_tunnelling_factor_at_the_highest_saddle": [11.0, 3.9, 2.4, 1.9]}, "run_times": ["search over shapes, conformers and spins, with the learned potential OrbMol-v2, 4 runs (4 to 9 atoms): 9 to 22 s each on 4 vCPUs (AMD EPYC, Intel Xeon).", "ωB97X-D3(BJ) relaxations and vibrations, and single points in four functionals, in PySCF, 4 runs (4 to 9 atoms): 15 to 205 s each on 4 vCPUs (AMD EPYC).", "search for a reaction's path, with the learned potential OrbMol-v2, 2 runs (13 atoms): 207 to 612 s each on 16 vCPUs (AMD EPYC).", "ωB97X-D3(BJ) saddle search and vibrations, and single points in four functionals, in PySCF (13 atoms): 1,230 s on 4 vCPUs (AMD EPYC).", "ωB97X-D3(BJ) relaxation of a complex, its vibrations, and single points in four functionals, in PySCF (13 atoms): 634 s on 4 vCPUs (AMD EPYC).", "CCSD(T) in a triple-zeta basis, and MP2 in that and a quadruple-zeta one, in PySCF (13 atoms): 4,537 s on 16 vCPUs (AMD EPYC).", "CCSD(T) in a triple-zeta basis, and MP2 in that and a quadruple-zeta one, in PySCF, 2 runs (8 to 9 atoms): 268 to 560 s each on 8 vCPUs (AMD EPYC, Intel Xeon).", "CCSD(T) in a triple-zeta basis, and MP2 in that and a quadruple-zeta one, in PySCF, 2 runs (4 to 5 atoms): 7 to 11 s each on 4 vCPUs (AMD EPYC)."]}